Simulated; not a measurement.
{"series": "added HX (4.7 per nm², or 1 for each (1×1) cell of the unreconstructed face), on bare rutile SnO₂(110)", "what_changes": "the halogen X", "about": "These values are gathered from the members' own records, and the series may have further members that aren't given here. A pair of members is compared in the methods that have both. The methods disagree on it if two put it in opposite orders, each by more than any stated margin, and it's otherwise too close to tell if one is within that margin. Signs are counted likewise. A percentage is null where the mean size is within the margin. Agreement between methods doesn't show that they're right.", "quantities": [{"quantity": "the mean energy of HX(g) → HX(surface, split or whole), in eV", "methods_and_checks": ["r²SCAN+rVV10, on the lowest structures that a search on learned potentials and DFT's relaxations found. A mean or a change counts from the starting surface. RPBE, rev-vdW-DF2 and HSE06 are single points on the r²SCAN+rVV10 structures and lattice, and of those only rev-vdW-DF2 has dispersion. The cell keeps the untreated lattice, so a modified layer can be strained. Energies have no zero-point, thermal or spin–orbit terms, and none is a barrier. These values haven't been checked against measurements."], "members": [{"member": "F", "note": "The added atoms lie on the surface, and break none of its back bonds. Still whole: 0 of the 6 HF.", "r²SCAN+rVV10": -2.12, "RPBE": -1.31, "rev-vdW-DF2": -1.78, "HSE06": -1.79}, {"member": "Cl", "note": "The added atoms lie on the surface, and break none of its back bonds. Still whole: 0 of the 6 HCl.", "r²SCAN+rVV10": -2.15, "RPBE": -1.17, "rev-vdW-DF2": -1.83, "HSE06": -1.81}, {"member": "Br", "note": "The added atoms lie on the surface, and break none of its back bonds. Still whole: 0 of the 6 HBr. Its own record lists a doubt.", "r²SCAN+rVV10": -2.16, "RPBE": -1.16, "rev-vdW-DF2": -1.88, "HSE06": -1.77}], "agreement": {"margin": 0.03, "all methods": {"on_each_member's_sign": {"agree": 3, "disagree": 0}, "on_each_pair's_order": {"agree": 0, "disagree": 3}}, "RPBE against r²SCAN+rVV10": {"on_each_member's_sign": {"agree": 3, "disagree": 0}, "on_each_pair's_order": {"agree": 0, "disagree": 1, "too_close_to_tell": 2}, "mean_difference": 0.93, "mean_absolute_difference_as_percent_of_the_mean_size": 43.4, "mean_absolute_difference_in_changes_between_members_as_percent_of_their_mean_size": null}, "rev-vdW-DF2 against r²SCAN+rVV10": {"on_each_member's_sign": {"agree": 3, "disagree": 0}, "on_each_pair's_order": {"agree": 1, "disagree": 0, "too_close_to_tell": 2}, "mean_difference": 0.313, "mean_absolute_difference_as_percent_of_the_mean_size": 14.6, "mean_absolute_difference_in_changes_between_members_as_percent_of_their_mean_size": null}, "HSE06 against r²SCAN+rVV10": {"on_each_member's_sign": {"agree": 3, "disagree": 0}, "on_each_pair's_order": {"agree": 0, "disagree": 0, "too_close_to_tell": 3}, "mean_difference": 0.353, "mean_absolute_difference_as_percent_of_the_mean_size": 16.5, "mean_absolute_difference_in_changes_between_members_as_percent_of_their_mean_size": null}}}, {"quantity": "the rise of the vacuum level over the slab's inside, in eV", "methods_and_checks": ["r²SCAN+rVV10, on the lowest structures that a search on learned potentials and DFT's relaxations found. A mean or a change counts from the starting surface. RPBE, rev-vdW-DF2 and HSE06 are single points on the r²SCAN+rVV10 structures and lattice, and of those only rev-vdW-DF2 has dispersion. The cell keeps the untreated lattice, so a modified layer can be strained. Energies have no zero-point, thermal or spin–orbit terms, and none is a barrier. These values haven't been checked against measurements."], "members": [{"member": "F", "r²SCAN+rVV10": 0.22, "RPBE": 0.32, "rev-vdW-DF2": 0.28, "HSE06": 0.23}, {"member": "Cl", "r²SCAN+rVV10": 0.01, "RPBE": 0.12, "rev-vdW-DF2": 0.0, "HSE06": -0.02}, {"member": "Br", "note": "Its own record lists a doubt.", "r²SCAN+rVV10": -0.68, "RPBE": -0.68, "rev-vdW-DF2": -0.79, "HSE06": -0.09}], "agreement": {"margin": 0.03, "all methods": {"on_each_member's_sign": {"agree": 2, "disagree": 0, "too_close_to_tell": 1}, "on_each_pair's_order": {"agree": 3, "disagree": 0}}, "RPBE against r²SCAN+rVV10": {"on_each_member's_sign": {"agree": 2, "disagree": 0, "too_close_to_tell": 1}, "on_each_pair's_order": {"agree": 3, "disagree": 0}, "mean_difference": 0.07, "mean_absolute_difference_as_percent_of_the_mean_size": 23.1, "mean_absolute_difference_in_changes_between_members_as_percent_of_their_mean_size": 12.2}, "rev-vdW-DF2 against r²SCAN+rVV10": {"on_each_member's_sign": {"agree": 2, "disagree": 0, "too_close_to_tell": 1}, "on_each_pair's_order": {"agree": 3, "disagree": 0}, "mean_difference": -0.02, "mean_absolute_difference_as_percent_of_the_mean_size": 19.8, "mean_absolute_difference_in_changes_between_members_as_percent_of_their_mean_size": 18.9}, "HSE06 against r²SCAN+rVV10": {"on_each_member's_sign": {"agree": 2, "disagree": 0, "too_close_to_tell": 1}, "on_each_pair's_order": {"agree": 3, "disagree": 0}, "mean_difference": 0.19, "mean_absolute_difference_as_percent_of_the_mean_size": 69.2, "mean_absolute_difference_in_changes_between_members_as_percent_of_their_mean_size": 68.9}}}, {"quantity": "the energy to take off SnX₄(g), in eV", "methods_and_checks": ["r²SCAN+rVV10. Each value is one local removal from the lowest structure that a search found, with ligands from within 5 Å. What stays behind was only relaxed, so a value is an upper bound, and can jump by several eV between members with the atom that was within reach and how well its hole heals. All the methods share those structures, so their agreement doesn't make such a jump a trend in etching. None has been checked against a measurement. RPBE, rev-vdW-DF2 and HSE06 are single points on the r²SCAN+rVV10 structures and lattice, and of those only rev-vdW-DF2 has dispersion. The cell keeps the untreated lattice, so a modified layer can be strained. Energies have no zero-point, thermal or spin–orbit terms, and none is a barrier."], "members": [{"member": "F", "note": "Bonds cut: 6 Sn–O and 4 Sn–F. It had none of its 4 ligands, and took 4 from other atoms.", "r²SCAN+rVV10": 8.28, "RPBE": 4.58, "rev-vdW-DF2": 6.94, "HSE06": 6.8}, {"member": "Cl", "note": "Bonds cut: 6 Sn–O and 4 Sn–Cl. It had none of its 4 ligands, and took 4 from other atoms.", "r²SCAN+rVV10": 6.57, "RPBE": 2.17, "rev-vdW-DF2": 5.27, "HSE06": 4.81}, {"member": "Br", "note": "Bonds cut: 6 Sn–O and 4 Sn–Br. It had none of its 4 ligands, and took 4 from other atoms. Its own record lists a doubt.", "r²SCAN+rVV10": 5.62, "RPBE": 1.23, "rev-vdW-DF2": 4.59, "HSE06": 3.59}], "agreement": {"margin": 0.03, "all methods": {"on_each_member's_sign": {"agree": 3, "disagree": 0}, "on_each_pair's_order": {"agree": 3, "disagree": 0}}, "RPBE against r²SCAN+rVV10": {"on_each_member's_sign": {"agree": 3, "disagree": 0}, "on_each_pair's_order": {"agree": 3, "disagree": 0}, "mean_difference": -4.16, "mean_absolute_difference_as_percent_of_the_mean_size": 61.0, "mean_absolute_difference_in_changes_between_members_as_percent_of_their_mean_size": 26.3}, "rev-vdW-DF2 against r²SCAN+rVV10": {"on_each_member's_sign": {"agree": 3, "disagree": 0}, "on_each_pair's_order": {"agree": 3, "disagree": 0}, "mean_difference": -1.22, "mean_absolute_difference_as_percent_of_the_mean_size": 17.9, "mean_absolute_difference_in_changes_between_members_as_percent_of_their_mean_size": 11.7}, "HSE06 against r²SCAN+rVV10": {"on_each_member's_sign": {"agree": 3, "disagree": 0}, "on_each_pair's_order": {"agree": 3, "disagree": 0}, "mean_difference": -1.76, "mean_absolute_difference_as_percent_of_the_mean_size": 25.7, "mean_absolute_difference_in_changes_between_members_as_percent_of_their_mean_size": 20.7}}}, {"quantity": "the energy to take off H₂O(g), in eV", "methods_and_checks": ["r²SCAN+rVV10. Each value is one local removal from the lowest structure that a search found, with ligands from within 5 Å. What stays behind was only relaxed, so a value is an upper bound, and can jump by several eV between members with the atom that was within reach and how well its hole heals. All the methods share those structures, so their agreement doesn't make such a jump a trend in etching. None has been checked against a measurement. RPBE, rev-vdW-DF2 and HSE06 are single points on the r²SCAN+rVV10 structures and lattice, and of those only rev-vdW-DF2 has dispersion. The cell keeps the untreated lattice, so a modified layer can be strained. Energies have no zero-point, thermal or spin–orbit terms, and none is a barrier."], "members": [{"member": "F", "note": "Bonds cut: 3 Sn–O and 2 O–H. It had none of its 2 ligands, and took 2 from other atoms.", "r²SCAN+rVV10": 3.37, "RPBE": 2.41, "rev-vdW-DF2": 3.04, "HSE06": 2.96}, {"member": "Cl", "note": "Bonds cut: 2 Sn–O and 1 O–H. It had 1 of its 2 ligands, and took 1 from other atoms.", "r²SCAN+rVV10": 1.94, "RPBE": 0.92, "rev-vdW-DF2": 1.62, "HSE06": 1.6}, {"member": "Br", "note": "Bonds cut: 2 Sn–O and 1 O–H. It had 1 of its 2 ligands, and took 1 from other atoms. Its own record lists a doubt.", "r²SCAN+rVV10": 1.49, "RPBE": 0.73, "rev-vdW-DF2": 1.43, "HSE06": 1.05}], "agreement": {"margin": 0.03, "all methods": {"on_each_member's_sign": {"agree": 3, "disagree": 0}, "on_each_pair's_order": {"agree": 3, "disagree": 0}}, "RPBE against r²SCAN+rVV10": {"on_each_member's_sign": {"agree": 3, "disagree": 0}, "on_each_pair's_order": {"agree": 3, "disagree": 0}, "mean_difference": -0.913, "mean_absolute_difference_as_percent_of_the_mean_size": 40.3, "mean_absolute_difference_in_changes_between_members_as_percent_of_their_mean_size": 13.8}, "rev-vdW-DF2 against r²SCAN+rVV10": {"on_each_member's_sign": {"agree": 3, "disagree": 0}, "on_each_pair's_order": {"agree": 3, "disagree": 0}, "mean_difference": -0.237, "mean_absolute_difference_as_percent_of_the_mean_size": 10.4, "mean_absolute_difference_in_changes_between_members_as_percent_of_their_mean_size": 14.4}, "HSE06 against r²SCAN+rVV10": {"on_each_member's_sign": {"agree": 3, "disagree": 0}, "on_each_pair's_order": {"agree": 3, "disagree": 0}, "mean_difference": -0.397, "mean_absolute_difference_as_percent_of_the_mean_size": 17.5, "mean_absolute_difference_in_changes_between_members_as_percent_of_their_mean_size": 5.3}}}]}